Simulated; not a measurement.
{"formula": "YAuOSe", "space_group": "P4/nmm", "property": "orbital make-up of the electronic states", "method": {"name": "r²SCAN, with Löwdin's projections of the states", "program": "our DFT code", "known_error": "In our tests on 61 crystals, our DFT code and VASP agreed within 0.05 eV on a centre and 1 point on a share nine times in ten, but another choice of orbitals often changes a share by 10 to 60% of itself, and typically moves a centre by 0.1 eV, or by 0.3 for an early metal's d and 0.7 for a metal's p."}, "notes": ["Our DFT code projects the states on free atoms' orbitals, made orthogonal by Löwdin's method, and our own script averages over energy, so counts and shares are approximate.", "A shell's centre is the mean energy of the middle 80% of its filled states, over all its element's atoms, and its marks are the means around their 10% and 90% points. Its count includes its share of the bonds, so a formally empty shell has one too.", "What a shell has below the lowest energy that is counted, as in the 2s bands of N, O and F, is left out, so its count can be short.", "Energies are from the valence-band top, and states are counted down to −12 eV. A shell may have gaps between its marks, so its centre is a mean and needn't be a level. Weight in a distant band can pull a mark far out, and the centre too.", "The shares of the highest filled and the lowest empty state are means over any states that are degenerate with them. Those within 0.3 eV can differ, since a flatter band nearby can outweigh that state.", "The d shell of Y is wide enough to take in part of the neighbours' states, so its weight in the filled states can be too high.", "These states are calculated without spin–orbit coupling, which would split Au 5d and Se 4p."], "caution": "Some of these results are doubtful; see the notes after them.", "structure": {"origin_choice": 2, "cell": {"a": 3.916, "c": 9.56}, "sites": [["Y", "2c", 0.25, 0.25, 0.3843], ["Au", "2a", 0.75, 0.25, 0], ["O", "2b", 0.75, 0.25, 0.5], ["Se", "2c", 0.25, 0.25, 0.7837]], "relaxed_in": "r²SCAN", "starting_structure": "a guess, made by putting other elements into a known structure and scaling its cell"}, "values": {"filled_shells": {"Y 4d": {"electrons_per_atom": 1.3, "centre_eV": -3.66, "lower_mark_eV": -5.0, "upper_mark_eV": -1.2}, "Au 5d": {"electrons_per_atom": 9.7, "centre_eV": -3.43, "lower_mark_eV": -5.3, "upper_mark_eV": -1.2}, "O 2p": {"electrons_per_atom": 4.9, "centre_eV": -3.47, "lower_mark_eV": -4.7, "upper_mark_eV": -2.2}, "Se 4p": {"electrons_per_atom": 4.7, "centre_eV": -2.51, "lower_mark_eV": -5.3, "upper_mark_eV": -0.4}}, "shares_within_0.3_eV_of_the_valence_band_top_percent": {"Se 4p": 71, "Au 5d": 17, "Y 4d": 5, "O 2p": 5, "the rest": 2}, "shares_within_0.3_eV_of_the_conduction_band_bottom_percent": {"Se 4p": 39, "Au 5d": 4, "O 2p": 3, "Y 4d": 1, "the rest": 53}, "shares_of_the_highest_filled_state_percent": {"Se 4p": 74, "Au 5d": 15, "O 2p": 8, "Y 4d": 3, "the rest": 1}, "shares_of_the_lowest_empty_state_percent": {"Se 4p": 34, "Au 5d": 4, "Y 4d": 1, "the rest": 61}}, "ground_state": {"method": "r²SCAN", "program": "our DFT code", "energy_above_hull_meV_per_atom": 162, "magnetic_order": "none"}, "notes_on_the_results": {"notes": ["The rest of the states lies in shells that aren't named, such as most elements' outer s, or in no orbital, as between the atoms. At the conduction-band bottom it is so large that the named shells are a poor description. Most metals' empty p shells aren't projected on, so their neighbours' counts and shares take in part of that weight.", "The remaining notes are on the crystal's structure and ground state.", "In our tests on compounds of Rh, Ir, Pd, Pt or Au with oxygen or a halogen, so narrow a gap in r²SCAN was typically 45 to 65% narrower than HSE06's, which may itself be too wide."]}, "run_times": {"this_property": ["Our DFT code, r²SCAN single point with density of states (8 atoms, 192 k-points, 1,176-point k-mesh for the density of states): 9 s on 16 vCPUs (AMD EPYC)."]}}